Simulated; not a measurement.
{"film": "amorphous InGaZnO₄ of low density (5.53 g/cm³)", "defect": "one F in place of an O", "series": "F atoms in place of O in amorphous InGaZnO₄ of low density (5.53 g/cm³), from site to site", "method": "Plane-wave PAW DFT in our DFT code, at the one k-point (¼, ¼, ¼) and at the film's own fixed lattice. r²SCAN found the structures, with the middle of a smooth cutoff at 330 eV in the searches and then at 540 eV. HSE06, DD-PBE0 and HISS are single points at those structures, at 510 eV. DD-PBE0 has 1/ε∞ = 0.292 of exact exchange, by the film's calculated ε∞, and HISS is a double range-separated hybrid. An even number of electrons was relaxed without spin, and then tested for a lower magnetic state in r²SCAN, but not in the hybrids. \"HSE06, relaxed\" is no single point, but has each structure converged again in HSE06. At each charge DFT relaxed starting structures about the site. Where a first round of those gave a form of the wanted sort, with an even number of electrons, a learned potential proposed more. The lowest form of that sort was taken, which needn't be the lowest in the cell. Where hops were searched, it then settled, step by step, into any lower minimum that it reaches with its charge kept, either over less than 0.2 eV or, if that minimum is no hop away, by a way no higher than its lowest hop. The film wasn't annealed about it. At +1 it's the ion F⁻ at the chosen O's site, or within 2.5 Å of it. At −1, r²SCAN searched for a form that traps two further electrons on metals, of which one lies within 4.2 Å of that site or of the ion. Where there is none, or the level (+1/−1) lies over the conduction edge, it's a shallow donor as far as this search shows, and any such trap is at most metastable. Its starts had the ion at or beside its site, so that form and level are for an ion that has had no time to diffuse away. Parting into a neutral vacancy and a distant ion is often lower, and is estimated apart, where both were calculated. That adds the vacancy's formation energy to that of the added ion that is its cell's lowest in r²SCAN, with no interaction or barrier. Charge 0 wasn't searched, since all three traps of one electron that we tested gave it to the band in a larger cell. A hop moves the defect by over 1.5 Å, or changes which anions are bonded to each other. It keeps its charge all the way, and in r²SCAN has a barrier back of at least 0.15 eV. Ways on which the charge leaves for a band weren't aimed at, and don't count. A move of under 2.5 Å counts only if the ion both loses a metal and gains one. Changing places with an O was hardly searched. A hop may only cross the void that it's in, and leaving that can take several times as much, so the lowest doesn't show how mobile it is. Its hops were aimed at places between the film's atoms. Most leave its own site vacant, though an O may move in. Those by way of a second vacancy, which may be far lower, weren't searched. A hop's barrier is r²SCAN's highest saddle over the start, with no zero-point energy or correction for images. Where it has several, those within 0.1 eV of that one were tested too, and some lower ones, as where its prefactor is large. Its rate adds the waiting time over any of them that lengthens the wait by a quarter or more in some method. An untested one may still be the slowest. A rate is along that one way, and counts no time in any minimum but the start. A hop's end may fall further. A single hop may be undone, so these aren't the activation energies of diffusion. Climbing-image nudged elastic bands (NEBs) ran towards the likeliest neighbouring minima. A saddle was sought at each hump, and any that converged was relaxed down both sides, until saddles, or NEBs with no hump, joined the two ends, or a few rounds had run. The lowest hops found are given, with each sort of end in turn. Rates are from harmonic transition-state theory with quantum modes and no thermal expansion, times Skodje and Truhlar's tunnelling factor for a parabolic barrier. A prefactor is one saddle's rate divided by exp(−barrier/kT), so it includes the zero-point energy, which the barrier leaves out. Every method's rate has r²SCAN's prefactor, in which any other mode within 15 cm⁻¹ of zero counts as 15. The modes are the whole cell's, at the lower cutoff. Structures and charges are r²SCAN's. A way that was still unjoined after a few rounds of NEBs was dropped, unless those put it under every joined hop, in which case more were run. In, Ga and Zn count as bonded to O, F or N within 2.65, 2.35 and 2.5 Å, and to Cl within 0.35 more. Two anions are bonded within 2.1 Å, or 2.3 with Cl. A metal's count of O leaves out an added O₂. Its bond to O is broken or made if it passes that length by 0.15 Å on both sides.", "film's_making": "The film is modelled by 8 cubic, periodic and stoichiometric cells of 168 atoms, with no surface and no hydrogen of their own. A learned potential cooled each from a melt, at 10 K/ps from 1,900 to 700 K, in a swollen box that it then released, which left it less dense, with wider voids. r²SCAN relaxed the cells to zero pressure, though a cube keeps a shear stress of about 1 GPa, and aged them: it put a vacancy (neutral, and +2) or a proton at each O, or a hydride beside each metal atom, relaxed, undid that and relaxed again, and kept any form that was over 0.04 eV lower with no O–O or metal–metal bond. A wider search can still find lower ones. A sputtered or ALD film isn't made so, and its structure may differ.", "known_errors": "At 14 sites of seven such defects in two compositions, r²SCAN's search was repeated with about twice the starts and paths. Two, of F and Cl in an O's place, found lower starts and hadn't ended. Of the others' 14 lowest barriers, eight stayed within 0.05 eV, and six fell, by 3 to 23%, so a lower hop is often missed. Converged again in cells four times as large, in r²SCAN at the lower cutoff, 13 barriers moved by 0.06 eV (root mean square; 4% of their mean), and one of them by about 20%. Another, which moves 26 atoms, didn't converge there. At the same structures, 94 r²SCAN barriers, none of them O₂'s, differed in VASP by 0.05 eV (root mean square; 4% of their mean), and the oxide ion's by 9%. Against the RPA at the same structures, 131 barriers of F, Cl, N₂ and the oxide ion differed by 8% in r²SCAN, 4% in HSE06, 5% in DD-PBE0 and 14% in HISS (root mean squares, over their mean of 1.3 eV). These defects' prefactors weren't tested, and nor was the harmonic approximation.", "lab_check": "We know of no measured barrier or rate that is surely this defect's, so these values are unchecked.", "cell": {"atoms": "In24 Ga24 Zn24 O96", "side_Å": 13.27, "film's_density_g/cm³": 5.53}, "site": "cell 6, site 156 (In3Zn), an O that was chosen at random, apart from its cell's others", "charges": [{"charge": "+1", "start": {"it_is": "a fluoride ion", "its_anions": [{"atom": "F", "its_metals_(and_how_many_O_each_has)": "Zn at 2.07 Å (3 O), In at 2.16 Å (5 O), In at 2.55 Å (5 O)", "Bader_charge_e": -0.8}]}, "search": "18 relaxations at neighbouring places, 14 NEBs and 14 saddles, some of which may be the same", "hops": [{"hop": "F moves to another place", "its_move_Å": 3.51, "its_metals": {"kept": "In", "lost": "InZn", "gained": "In2"}, "from_its_site_at_the_start_and_the_end_Å": [0.9, 2.8], "an_O_ends_within_1_Å_of_where_it_was": false, "saddles_on_the_way": 2, "film's_change": {"furthest_move": "F by 3.51 Å", "move_over_0.5_Å": "1 F, 4 O and 1 Zn", "bonds_broken": "1 In–O", "bonds_made": "1 In–O, 2 Ga–O and 1 Zn–O"}, "saddle": {"its_unstable_mode_moves_most": "F", "its_anions": [{"atom": "F", "its_metals_(and_how_many_O_each_has)": "In at 2.06 Å (4 O), In at 2.06 Å (4 O), In at 2.24 Å (4 O)", "Bader_charge_e": -0.79}], "atoms_within_3.5_Å_of_the_moving_F_xyz": "F 0.00 0.00 0.00; In 0.99 -1.76 0.42; In -1.47 1.02 -1.03; In 1.35 1.52 0.93; O 1.78 -0.37 1.71; O -0.50 2.44 0.28; O -2.18 -1.10 -1.06; O -0.01 1.30 -2.47; O 0.35 -2.63 -1.35; O 2.62 2.03 -0.68", "imaginary_wavenumber_cm⁻¹": 114}, "end": {"it_is": "a fluoride ion", "its_anions": [{"atom": "F", "its_metals_(and_how_many_O_each_has)": "In at 2.13 Å (4 O), In at 2.15 Å (4 O), In at 2.51 Å (4 O)", "Bader_charge_e": -0.78}]}, "end_over_the_start_eV": {"r²SCAN": 0.67, "HSE06": 0.9, "DD-PBE0": 0.99, "HISS": 1.27, "HSE06, relaxed": 0.9}, "barrier_eV": {"r²SCAN": 0.97, "HSE06": 1.22, "DD-PBE0": 1.29, "HISS": 1.54, "HSE06, relaxed": 1.23}, "barrier's_range_across_methods": {"eV": 0.57, "percent_of_their_mean": 46}, "zero-point_change_eV": -0.04, "rates": {"100 °C": {"prefactor_THz": 1.1, "log10_of_the_rate_per_second": {"r²SCAN": -1.1, "HSE06": -4.5, "DD-PBE0": -5.4, "HISS": -8.8, "HSE06, relaxed": -4.5}, "range_in_decades": 7.7}, "250 °C": {"prefactor_THz": 0.81, "log10_of_the_rate_per_second": {"r²SCAN": 2.6, "HSE06": 0.1, "DD-PBE0": -0.5, "HISS": -2.9, "HSE06, relaxed": 0.1}, "range_in_decades": 5.5}, "400 °C": {"prefactor_THz": 0.72, "log10_of_the_rate_per_second": {"r²SCAN": 4.6, "HSE06": 2.7, "DD-PBE0": 2.2, "HISS": 0.3, "HSE06, relaxed": 2.7}, "range_in_decades": 4.3}}}], "barriers_of_the_other_hops_that_were_found,_in_r²SCAN_at_the_lower_cutoff_eV": [1.41, 1.42, 1.42, 1.58, 2.85]}], "note_on_the_runs": "A run of rough relaxations has up to four, with the time of all and the steps of the longest.", "run_times": ["rough r²SCAN relaxations of a search, in our DFT code, 5 runs (168 atoms): 488 to 1,219 s each on 4 vCPUs (AMD EPYC, Intel Xeon).", "rough r²SCAN bands, with their saddles and descents, in our DFT code, 14 runs (168 atoms): 431 to 4,334 s each on 4 vCPUs (AMD EPYC, AMD EPYC 9755, Intel Xeon).", "r²SCAN saddle search and single point, in our DFT code (168 atoms): 358 s on 8 vCPUs (AMD EPYC 9755).", "single points in HSE06, DD-PBE0, HISS, with the search for lower states, in our DFT code, 2 runs (168 atoms): 52 to 79 s each on one H100.", "HSE06 saddle search and single point, in our DFT code (168 atoms): 33 s on one H100.", "r²SCAN relaxation and single point, in our DFT code (168 atoms): 279 s on 8 vCPUs (AMD EPYC 9755).", "HSE06 relaxation and single point, in our DFT code (168 atoms): 25 s on one H100.", "the whole cell's rough r²SCAN force constants, by finite differences, in our DFT code, 2 runs (168 atoms): 224 to 230 s each on one H100."]}